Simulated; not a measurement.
{"material": "Pm-3m ErMg(100) on P6₃mc InN(11-20)", "family": "metals on semiconductors and insulators", "design": {"substrate": "InN", "film": "ErMg", "fit": 1}, "method": "One abrupt interface between two stoichiometric slabs in vacuum, at 0 K, with the film strained to the substrate. Indices are on the axes of each space group's standard setting. Each crystal was relaxed beforehand in r²SCAN+rVV10 in VASP. The learned potential PET-MAD ranked its faces and endings, and with D3 chose the arrangement, and but for magnetic metals and some other magnets set the film's thinning and inner displacements and each slab's far face, which DFT holds as they are. r²SCAN+rVV10 in our DFT code (PAW, 480 eV, dipole correction) relaxed up to 6 Å on each side of the interface, and the same atoms of each slab alone, for up to three pairs of endings. The values are those of the pair with the highest work of separation less the cost of its two cuts, which is the potential's less what the bare slabs gain in DFT. Band edges are those of the unstrained bulk crystals in HSE06, plus any spin–orbit shift from r²SCAN in VASP, lined up by the atoms' potentials in each slab's middle, and followed to the interface along any field there.", "check_against_measurements": {"summary": "The barriers were compared with published measurements on 249 pairs, whatever face was measured and with a pair's two barriers related by its measured gap, and were 0.45 eV off for electrons and 0.53 for holes (root mean square), with the largest misses on wide gaps. Their differences between two substrates under one metal beat predicting none, though for electrons only narrowly without the gaps of over 5 eV, but those between two metals on one substrate didn't: they were 0.44 eV off against 0.38, though 70% of those measured at 0.2 eV or more had the right sign. The works were compared with those of 62 pairs, mostly from liquid drops on ceramics or glass and then raised by 28% (the median by which the solid metals' calculated surface energies exceed their liquids' measured surface tensions), and were 0.76 J/m² too high on average, most of all on nitrides, SiC and diamond, and their differences were worse than predicting none (1.04 against 0.54 J/m²). The dipole is unchecked. Where two metals' barriers were calculated to differ by 0.65 eV or more, the measured difference was typically a third of that, so a ranking of metals is the calculation's, and may not hold in real contacts. The 25 electron barriers that were calculated at 0.6 eV or less, with 1.5 eV or more for holes, were 0.5 eV too low on average. About a fifth of the library was added after this comparison: most of its magnets, ordered alloys and semimetals, every crystal of over 24 atoms, and those with Pr, Nd or a noble gas. Eleven electron barriers with those metals, seven of them Cr's, were then 0.77 eV off, or 0.43 without Cr on BN, which was 2.2 eV too low. Three more were stopped unfinished.", "properties": {"electron barrier": {"bar": "missed, with an error in a change of substrate of 0.63 eV, against a bar of 0.40 and 1.31 for predicting no change", "least_change_taken_as_resolved": "0.65 eV"}, "hole barrier": {"bar": "missed, with an error in a change of substrate of 0.80 eV, against a bar of 0.40 and 1.71 for predicting no change", "least_change_taken_as_resolved": "0.8 eV"}}, "failed": {"a barrier's change between two metals on one substrate": "an error of 0.44 eV, against a bar of 0.40 and 0.38 for predicting no change", "work of separation": "an error in a change of 1.04 J/m², against a bar of 0.45 and 0.54 for predicting no change"}}, "known_limit": "Against measurements of liquid metals on crystals with a gap, this method's works of separation did worse than predicting no change. They are those of ideal, clean faces, and can be many times the measured ones, above all on diamond, SiC and nitrides. Where our DFT code holds a lanthanide's 4f shell in the core, it uses pslibrary's PAW files with an added f projector. That projector was set by agreement with VASP, so a repeat in VASP isn't wholly independent.", "warnings": ["The 4f electrons of Er are held in the core, as for a trivalent atom, by pslibrary's PAW files with an added f projector that was set by agreement with VASP.", "Nothing tests how far the two crystals would react in time, or whether this interface could be grown. Other faces, endings or oxygen contents can give very different values."], "caution": "Some of these results are doubtful; see the notes after them.", "substrate": {"formula": "InN", "space_group": "P6_3mc", "lattice_lengths_A": [3.54, 3.54, 5.723], "face": "(11-20)", "cells_in_the_ending": 1, "outer_planes_before_relaxing": "In₂N₂, In₂N₂ at 1.8 Å", "on_the_relaxed_bare_face": "each element's outermost atom lies at a depth of 0.0 Å for N and 0.2 Å for In", "hse06_gap_eV": 0.68, "r2scan_rvv10_gap_without_spin_orbit_coupling_eV": 0.04, "spin_orbit_coupling_included": true, "bare_ionisation_energy_eV": 5.95, "bare_electron_affinity_eV": 5.27}, "film": {"formula": "ErMg", "space_group": "Pm-3m", "lattice_lengths_A": [3.749, 3.749, 3.749], "face": "(100)", "cells_in_the_ending": 1, "outer_planes_before_relaxing": "Er, Mg at 1.9 Å", "on_the_relaxed_bare_face": "each element's outermost atom lies at a depth of 0.0 Å for Er and 1.8 Å for Mg", "note": "The lattice lengths are the unstrained crystal's, and the bare levels the strained film's.", "bare_work_function_eV": 3.08}, "fit": "5 cells of ErMg(100) on 2 of InN(11-20), with [02-1] along [1-101], in 70.2 Å² and 144 atoms; the film is strained by +3.5% and −3.4% in the plane and +0.2% along its normal", "values": {"electron_barrier_eV": -0.78, "hole_barrier_eV": 1.46, "work_of_separation_J_per_m2": 3.55, "shortest_distance_across_A": 2.09, "interface_dipole_eV": -1.41}, "standard_errors": {"electron_barrier_eV": 0.78, "hole_barrier_eV": 0.78, "interface_dipole_eV": 0.78}, "definitions": {"electron_barrier_eV": "The substrate's conduction edge less the Fermi level.", "hole_barrier_eV": "The Fermi level less the substrate's valence edge.", "work_of_separation_J_per_m2": "The energy to part the interface into two relaxed slabs, with the film still strained.", "shortest_distance_across_A": "The shortest distance between an atom of the substrate and one of the film.", "interface_dipole_eV": "How far joining raises the film's levels against the substrate's, from where a common vacuum level puts them.", "standard_errors": "Rough allowances for tied endings, a field in a slab, charge in r²SCAN's bands or a semimetal's gap on the k-mesh. They aren't statistical, and leave out the method's own error."}, "search": ["the learned potential PET-MAD, with D3's dispersion, relaxed 32 placings of 2 pairs of endings, and has a work of separation of 3.35 J/m² for this one", "InN ends, before relaxing and in one cell of its face, in In₂N₂, In₂N₂ at 1.8 Å", "ErMg ends, before relaxing and in one cell of its face, in Er, Mg at 1.9 Å", "the potential has no spin, and was given Y in place of Er"], "other_endings": [], "bonding": "shortest distance across 2.09 Å (Mg–N, the film's atom first); contacts within 1.17 times their covalent radii and 0.7 Å of both atoms' shortest: Mg–N 1.4 per nm² at 2.09 Å, Er–N 12.8 per nm² at 2.15–2.90 Å, Er–In 7.1 per nm² at 2.87–2.99 Å", "structure": {"cell_A": [[5.723, 6.132, 0.0], [-5.723, 6.132, 0.0], [0.0, 0.0, 50.4]], "symbols": "In In N N In In N N In In N N In In N N In In N N In In N N In In N N In In N N In In N N In In N N In In N N In In N N In In N N In In N N In In N N In In N N In In N N In In N N In In N N In In N N In In N N In In N N In In N N In In N N In In N N In In N N Mg Er Mg Er Mg Er Mg Er Mg Er Mg Er Mg Er Mg Er Mg Er Mg Er Mg Er Mg Er Mg Er Mg Er Mg Er Mg Er Mg Er Mg Er Mg Er Mg Er", "substrate_atoms": 104, "positions_from_the_learned_potential_A": [[-0.12, 3.88, 6.92], [-2.99, 8.38, 6.91], [3.57, 4.13, 6.67], [0.71, 2.0, 6.66], [0.01, 0.99, 8.42], [2.87, 5.14, 8.42], [-2.15, 7.16, 8.46], [0.71, 5.1, 8.46], [0.0, 4.08, 10.26], [-2.86, 8.19, 10.25], [3.56, 4.1, 10.22], [0.7, 2.03, 10.22], [0.01, 1.02, 12.0], [2.87, 5.11, 12.0], [-2.16, 7.15, 12.0], [0.7, 5.11, 12.0], [0.01, 4.09, 13.77], [-2.85, 8.18, 13.77], [3.57, 4.09, 13.77], [0.7, 2.04, 13.77], [0.01, 1.02, 15.54], [2.87, 5.11, 15.54], [-2.16, 7.15, 15.54], [0.7, 5.11, 15.54], [0.01, 4.09, 17.31], [-2.85, 8.18, 17.31], [3.57, 4.09, 17.31], [0.7, 2.04, 17.31], [0.01, 1.02, 19.08], [2.87, 5.11, 19.08], [-2.16, 7.15, 19.08], [0.7, 5.11, 19.08], [0.01, 4.09, 20.85], [-2.85, 8.18, 20.85], [3.57, 4.09, 20.85], [0.7, 2.04, 20.85], [0.01, 1.02, 22.62], [2.87, 5.11, 22.62], [-2.16, 7.15, 22.62], [0.7, 5.11, 22.62], [0.02, 4.07, 24.34], [-2.86, 8.22, 24.32], [3.54, 4.12, 24.42], [0.7, 2.03, 24.44], [0.01, 0.98, 26.19], [2.88, 4.98, 26.3], [-2.17, 7.16, 26.06], [0.66, 5.2, 26.06], [-0.11, 4.37, 27.86], [-2.98, 8.21, 27.72], [3.16, 4.74, 30.12], [0.29, 2.05, 28.2], [-0.12, 10.01, 6.92], [2.74, 8.38, 6.91], [-2.15, 4.13, 6.67], [0.71, 8.13, 6.66], [0.01, 7.13, 8.42], [-2.85, 5.14, 8.42], [3.57, 7.16, 8.46], [0.71, 11.23, 8.46], [0.0, 10.21, 10.26], [2.87, 8.19, 10.25], [-2.17, 4.1, 10.22], [0.7, 8.16, 10.22], [0.01, 7.15, 12.0], [-2.85, 5.11, 12.0], [3.57, 7.15, 12.0], [0.7, 11.24, 12.0], [0.01, 10.22, 13.77], [2.87, 8.18, 13.77], [-2.16, 4.09, 13.77], [0.7, 8.18, 13.77], [0.01, 7.15, 15.54], [-2.85, 5.11, 15.54], [3.57, 7.15, 15.54], [0.7, 11.24, 15.54], [0.01, 10.22, 17.31], [2.87, 8.18, 17.31], [-2.16, 4.09, 17.31], [0.7, 8.18, 17.31], [0.01, 7.15, 19.08], [-2.85, 5.11, 19.08], [3.57, 7.15, 19.08], [0.7, 11.24, 19.08], [0.01, 10.22, 20.85], [2.87, 8.18, 20.85], [-2.16, 4.09, 20.85], [0.7, 8.18, 20.85], [0.01, 7.15, 22.62], [-2.85, 5.11, 22.62], [3.57, 7.15, 22.62], [0.7, 11.24, 22.62], [-0.02, 10.21, 24.36], [2.86, 8.11, 24.41], [-2.13, 4.01, 24.33], [0.68, 8.18, 24.45], [0.01, 7.26, 26.28], [-2.83, 5.14, 25.96], [3.56, 7.09, 26.2], [0.74, 11.21, 26.12], [0.78, 10.25, 28.05], [3.5, 8.16, 28.13], [-2.48, 4.19, 27.88], [0.37, 8.02, 28.37], [0.84, 9.72, 43.74], [5.42, 6.05, 41.75], [0.84, 9.73, 39.81], [5.42, 6.05, 37.9], [0.84, 9.73, 36.02], [5.39, 6.09, 34.04], [1.04, 9.89, 32.13], [4.96, 6.13, 29.97], [-1.45, 2.37, 43.74], [-2.59, 4.82, 41.75], [-1.45, 2.37, 39.81], [-2.59, 4.82, 37.9], [-1.45, 2.37, 36.02], [-2.58, 4.8, 34.22], [-1.62, 2.47, 32.03], [-2.45, 5.12, 29.85], [-0.3, 6.05, 43.74], [-1.45, 8.5, 41.75], [-0.3, 6.05, 39.81], [-1.45, 8.5, 37.9], [-0.3, 6.05, 36.02], [-1.42, 8.55, 34.04], [-0.36, 5.98, 32.22], [-1.13, 8.89, 30.0], [3.13, 4.82, 43.74], [1.99, 7.27, 41.75], [3.13, 4.82, 39.81], [1.99, 7.28, 37.9], [3.13, 4.82, 36.02], [1.96, 7.28, 34.08], [3.06, 4.86, 32.17], [1.52, 6.51, 29.7], [-3.74, 7.27, 43.74], [0.84, 3.59, 41.75], [-3.74, 7.27, 39.81], [0.84, 3.6, 37.9], [-3.74, 7.28, 36.02], [0.83, 3.52, 34.07], [-3.61, 7.11, 32.19], [1.26, 3.13, 30.1]], "relaxed_positions_A": [[-0.12, 3.88, 6.92], [-2.99, 8.38, 6.91], [3.57, 4.13, 6.67], [0.71, 2.0, 6.66], [0.01, 0.99, 8.42], [2.87, 5.14, 8.42], [-2.15, 7.16, 8.46], [0.71, 5.1, 8.46], [0.0, 4.08, 10.26], [-2.86, 8.19, 10.25], [3.56, 4.1, 10.22], [0.7, 2.03, 10.22], [0.01, 1.02, 12.0], [2.87, 5.11, 12.0], [-2.16, 7.15, 12.0], [0.7, 5.11, 12.0], [0.01, 4.09, 13.77], [-2.85, 8.18, 13.77], [3.57, 4.09, 13.77], [0.7, 2.04, 13.77], [0.01, 1.02, 15.54], [2.87, 5.11, 15.54], [-2.16, 7.15, 15.54], [0.7, 5.11, 15.54], [0.01, 4.09, 17.31], [-2.85, 8.18, 17.31], [3.57, 4.09, 17.31], [0.7, 2.04, 17.31], [0.01, 1.02, 19.08], [2.87, 5.11, 19.08], [-2.16, 7.15, 19.08], [0.7, 5.11, 19.08], [0.01, 4.09, 20.85], [-2.85, 8.18, 20.85], [3.57, 4.09, 20.85], [0.7, 2.04, 20.85], [0.01, 1.02, 22.62], [2.87, 5.11, 22.62], [-2.16, 7.15, 22.62], [0.7, 5.11, 22.62], [0.03, 4.08, 24.36], [-2.85, 8.22, 24.33], [3.54, 4.13, 24.41], [0.7, 2.03, 24.43], [0.01, 0.98, 26.2], [2.88, 4.97, 26.33], [-2.16, 7.15, 26.05], [0.65, 5.19, 26.08], [-0.12, 4.38, 27.87], [-2.97, 8.2, 27.7], [3.12, 4.74, 30.02], [0.29, 2.06, 28.2], [-0.12, 10.01, 6.92], [2.74, 8.38, 6.91], [-2.15, 4.13, 6.67], [0.71, 8.13, 6.66], [0.01, 7.13, 8.42], [-2.85, 5.14, 8.42], [3.57, 7.16, 8.46], [0.71, 11.23, 8.46], [0.0, 10.21, 10.26], [2.87, 8.19, 10.25], [-2.17, 4.1, 10.22], [0.7, 8.16, 10.22], [0.01, 7.15, 12.0], [-2.85, 5.11, 12.0], [3.57, 7.15, 12.0], [0.7, 11.24, 12.0], [0.01, 10.22, 13.77], [2.87, 8.18, 13.77], [-2.16, 4.09, 13.77], [0.7, 8.18, 13.77], [0.01, 7.15, 15.54], [-2.85, 5.11, 15.54], [3.57, 7.15, 15.54], [0.7, 11.24, 15.54], [0.01, 10.22, 17.31], [2.87, 8.18, 17.31], [-2.16, 4.09, 17.31], [0.7, 8.18, 17.31], [0.01, 7.15, 19.08], [-2.85, 5.11, 19.08], [3.57, 7.15, 19.08], [0.7, 11.24, 19.08], [0.01, 10.22, 20.85], [2.87, 8.18, 20.85], [-2.16, 4.09, 20.85], [0.7, 8.18, 20.85], [0.01, 7.15, 22.62], [-2.85, 5.11, 22.62], [3.57, 7.15, 22.62], [0.7, 11.24, 22.62], [-0.02, 10.22, 24.38], [2.86, 8.11, 24.43], [-2.13, 4.01, 24.32], [0.69, 8.18, 24.44], [0.02, 7.26, 26.29], [-2.82, 5.14, 25.96], [3.56, 7.09, 26.2], [0.76, 11.22, 26.12], [0.77, 10.26, 28.06], [3.47, 8.16, 28.13], [-2.46, 4.2, 27.9], [0.35, 8.02, 28.36], [0.85, 9.72, 43.57], [5.43, 6.04, 41.58], [0.85, 9.72, 39.63], [5.43, 6.04, 37.73], [0.85, 9.72, 35.85], [5.4, 6.08, 33.98], [1.03, 9.88, 32.08], [4.91, 6.12, 29.9], [-1.44, 2.36, 43.57], [-2.59, 4.81, 41.58], [-1.44, 2.36, 39.63], [-2.59, 4.81, 37.73], [-1.44, 2.36, 35.85], [-2.58, 4.78, 34.18], [-1.59, 2.46, 32.0], [-2.45, 5.11, 29.85], [-0.3, 6.04, 43.57], [-1.44, 8.49, 41.58], [-0.3, 6.04, 39.63], [-1.44, 8.49, 37.73], [-0.3, 6.04, 35.85], [-1.41, 8.54, 33.98], [-0.35, 5.97, 32.2], [-1.12, 8.89, 29.93], [3.14, 4.81, 43.57], [1.99, 7.27, 41.58], [3.14, 4.81, 39.63], [1.99, 7.27, 37.73], [3.14, 4.81, 35.85], [1.98, 7.29, 34.02], [3.08, 4.84, 32.1], [1.51, 6.53, 29.68], [-3.73, 7.26, 43.57], [0.85, 3.59, 41.58], [-3.73, 7.27, 39.63], [0.85, 3.59, 37.73], [-3.73, 7.27, 35.85], [0.84, 3.52, 34.01], [-3.63, 7.11, 32.17], [1.31, 3.13, 30.02]], "largest_force_eV_per_A": 0.023}, "notes_on_the_results": {"warnings": ["r²SCAN all but closes InN's gap, so its edges are less sure.", "The Fermi level has reached r²SCAN's own conduction band, whose carriers hold it back, so the barriers are less sure. The edges are read just behind the relaxed atoms.", "A negative barrier's size isn't reliable, since the edges were corrected after the charge had settled, and the k-mesh misses the band's extremum. It means that there is little or no barrier, and that the other is about the gap.", "The joined cell has rearranged, moving an atom of N in InN by 2.2 Å, and another search could end elsewhere.", "The crystals have begun to react or mix, and the values include that. These atoms have lost at least half of their shortest bonds to their own crystal, and are bonded to the other: 1 N of InN (from In to Mg)."]}, "run_times": ["structure search with the learned potential PET-MAD and D3 (144 atoms): 441 s on 16 vCPUs (AMD EPYC).", "r²SCAN+rVV10 potentials and edges of a bulk crystal in our DFT code (4 atoms): 4 s on 16 vCPUs (AMD EPYC).", "HSE06 band edges of a bulk crystal in our DFT code (4 atoms): 6 s on 16 vCPUs (AMD EPYC).", "r²SCAN+rVV10 relaxation of a slab in our DFT code, 3 runs (40 to 144 atoms): 52 to 288 s each on 16 vCPUs (AMD EPYC, Intel Xeon).", "r²SCAN+rVV10 single point of a slab in our DFT code, 3 runs (40 to 144 atoms): 47 to 363 s each on 16 vCPUs (Intel Xeon)."]}